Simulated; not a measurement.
{"reaction": "SiCl(CH3)3 + Si(NH2)3 → Si(CH3)3 + SiCl(NH2)3", "site": "Si(NH2)3 stands for a K centre, which is a threefold Si with an unpaired electron. The surface is silicon nitride.", "what": "Abstraction. It breaks Si–Cl, and makes Si–Cl.", "about": "In area-selective deposition, unwanted growth often starts at a few sites or flaws of the surface that should stay bare. This is one first reaction at such a site, of a precursor, a fragment of one, an inhibitor, a co-reactant or a by-product. The second reactant is a small molecule that stands for one site of a surface, and its other groups only cap the bonds that would go on into the solid. It's free in the gas, so it lacks the solid's stiffness, crowding and neighbouring sites, and a cap that bends round and binds can set a value or a trend. Each molecule is taken as a monomer, though some dimerise, as many of Al's do. The entropies and rates are those of two free molecules, so they don't give a chance of sticking to a surface. The reaction was listed by rule, so the same pair may react faster in another way, and its molecules may never have been made. A complex may be held by a cap, and needn't be the lowest. Formulas show which atoms were joined at the start, and no multiple bonds.", "method": {"program": "PySCF 2.15.1, in Gaussian basis sets with density fitting. Elements beyond Kr have scalar-relativistic core potentials, and lighter ones no relativity.", "search": "The learned potential OrbMol-v2 searched each molecule's shapes, conformers and spins. It sought the path from random guesses with the bonds half made, and by drawing the free molecules together, and followed each saddle down on both sides. Isomers of one complex are taken to interconvert freely.", "structures": "The lowest few forms of each molecule and the lowest path's saddles were relaxed in ωB97X-D3(BJ), in def2-TZVP with def2-SVP on C and H. So were that path's intermediates, and the reactants' complex and the deepest one where the potential binds them by over 34 kJ/mol, in one whole spin. That functional also gave the harmonic vibrations (by finite differences), the dipoles, the Mayer bond orders and the Hirshfeld charges, whose free atoms are spherical, spin-restricted Hartree–Fock ones.", "energies": "Single points on those structures in def2-TZVPD, with no counterpoise correction. ωB97M-V is the main method, and each molecule has the spin that is lowest in it. Open shells are unrestricted, and so is a singlet saddle, pair's complex or molecule with a partly filled d shell, where ωB97X-D3(BJ) finds that lower. Those states were tested for stability only in that functional, from which the others start. The d⁰ molecules of Cr, Ru and Os were tested too, unless a doubt says otherwise, but are taken as open shells only where all four functionals prefer that by 8 kJ/mol or more, since exact exchange favours it. Other singlet molecules are restricted and untested. r²SCAN has no exact exchange, and usually puts barriers too low. Spin–orbit coupling is left out, but for the levels of free O, OH and halogen atoms, which are from separate first-order PBE0 runs in our DFT code.", "CCSD(T)": "On restricted Hartree–Fock orbitals with a frozen core, in def2-TZVPP, plus MP2's change on going to def2-QZVPP. It isn't extrapolated to a complete basis. Transition metals' outer s and p shells, and the d shells of Ga to Br and In to I, are correlated in these valence bases with no counterpoise correction, which overbinds their saddles and complexes (by up to 26 kJ/mol, or 39%, in a few tests in MP2).", "thermal_terms": "Ideal gases at 1 bar, of rigid rotors with unscaled harmonic vibrations, each in one conformer. The entropy of modes under about 100 cm⁻¹ is damped by Grimme's formula. All the methods share these terms.", "rates": "Transition-state theory from the free reactants over each saddle, with Eckart's tunnelling. That is in series with their meeting, as hard spheres 5 Å across, and with the products' parting, by detailed balance with such a meeting (or for a single product, with its falling apart at kT/h). They're forward rates, in the limit of high pressure, with any complex in a steady state. An error of 10 kJ/mol changes one eightfold at 300 °C. The shared entropies' error can be tenfold too, and isn't in the spread."}, "known_errors": ["Against measurements on small molecules, ωB97M-V missed three of our five marks. Its reaction enthalpies are off by 7 kJ/mol on average (8%) in 27 cases with no transition metal, which passed, and by 20 (24%) in 14 with one, which missed. Its 16 rates of abstraction are off threefold on average, which passed. Its 12 other rates are off twentyfold, and their changes between like cases by 106%, which missed. The worst are its only two of transition metals: Ti(NMe2)4 with NH3 is ten million times too slow, for no known reason, and Fe(CO)4 with H2, which changes spin, 20,000 times too fast. Its 20 activation energies are off by 7 kJ/mol (42%), which missed. In that order CCSD(T), which lacks that Ti case, is off by 6%, 16%, elevenfold, eightfold and 21%. Four more cases have no calculated rate. Nearly all the rates are of silanes and germanes, and none is of Mo, W, Ru, Rh or Ir, nor of an exchange between centres, a silylation, an addition to an oxo or a transfer of O.", "In 47 random cases with a rate, most of them small, a separate search from other random starts gave one over ten times higher in 1 (2%), by 300,000 times, and over ten times lower in 2.", "DFT refines only the potential's lowest saddle for a stage, unless that fails. ", "No site's model was checked against a measurement on a surface. So a small difference between two sites may be chance."], "molecules": {"SiCl(CH3)3": {"spin": "singlet", "reacting_bonds": ["Si–Cl 2.08 Å, order 1.09"], "charges_e": ["Si +0.39"], "dipole_D": 2.32, "symmetry_number": 3}, "Si(NH2)3": {"spin": "doublet", "dipole_D": 0.23, "symmetry_number": 3}, "Si(CH3)3": {"spin": "doublet", "dipole_D": 0.75, "symmetry_number": 3}, "SiCl(NH2)3": {"spin": "singlet", "reacting_bonds": ["Si–Cl 2.07 Å, order 1.10"], "charges_e": ["Si +0.44"], "dipole_D": 2.49, "symmetry_number": 1}}, "reaction_enthalpy_at_298_K_kJ_mol": {"ωB97M-V": -6.0, "PW6B95-D3(BJ)": -4.9, "PBE0-D3(BJ)": -5.8, "r²SCAN-D4": -4.7, "CCSD(T)": -9.9, "range": "5.2 kJ/mol, of values near zero", "signs": "agree"}, "of_which_zero_point_kJ_mol": 1.8, "reaction_entropy_at_298_K_J_mol_K": -3.2, "ωB97M-V_reaction_free_energy_at_1_bar_kJ_mol": {"100 °C": -4.9, "200 °C": -4.6, "300 °C": -4.4, "400 °C": -4.2}, "paths": [{"whole_spin": "doublet", "tries": 224, "path": "The lowest found. A lower one may exist.", "stages": [{"saddle_between": "the reactants' complex and the products' complex, by descents on the potential, whose saddle is like this one", "imaginary_mode_cm-1": "114i", "enthalpy_over_the_free_reactants_at_298_K_kJ_mol": {"ωB97M-V": 53.8, "PW6B95-D3(BJ)": 43.0, "PBE0-D3(BJ)": 42.6, "r²SCAN-D4": 44.2, "range": "11.2 kJ/mol, 24% of their mean size", "signs": "agree"}, "of_which_zero_point_kJ_mol": 7.4, "entropy_at_298_K_J_mol_K": -181.0, "parting": ["Si–Cl 2.53 Å, order 0.48"], "forming": ["Si–Cl 2.51 Å, order 0.44"], "other_bonds_between_the_two": ["Si–Si 2.56 Å, order 0.55"], "charge_on_the_first_reactants_atoms_e": -0.08, "spin_on_them": 0.62, "structure_Å": "C 0.00 0.00 0.00; H 0.87 0.59 -0.32; H -0.84 0.68 0.18; H -0.27 -0.68 -0.82; Si 0.45 -1.00 1.52; C 2.15 -1.73 1.21; H 2.88 -0.91 1.14; H 2.45 -2.39 2.04; H 2.17 -2.31 0.28; C 0.66 0.01 3.10; H 1.67 0.46 3.11; H 0.56 -0.63 3.98; H -0.09 0.82 3.17; Cl -0.37 -3.38 1.36; N -2.06 -2.38 3.59; H -2.79 -2.13 4.24; H -1.68 -3.30 3.73; Si -1.98 -1.60 2.07; N -2.64 -0.04 2.45; H -2.37 0.42 3.30; H -2.79 0.63 1.71; N -2.86 -1.98 0.65; H -2.66 -2.80 0.11; H -3.78 -1.61 0.52"}]}], "rates": {"°C": [100, 200, 300, 400], "log10_rate_constant_cm3_per_molecule_and_s": {"ωB97M-V": [-23.5, -21.7, -20.6, -19.8], "PW6B95-D3(BJ)": [-22.0, -20.5, -19.6, -18.9], "PBE0-D3(BJ)": [-21.9, -20.5, -19.6, -18.9], "r²SCAN-D4": [-22.1, -20.7, -19.7, -19.0], "range": [1.6, 1.2, 1.0, 0.9]}, "ωB97M-V_log10_chance_per_collision": [-14.0, -12.3, -11.2, -10.4], "ωB97M-V_limited_at_300_°C_by": "a saddle", "ωB97M-V_tunnelling_factor_at_the_highest_saddle": [1.0, 1.0, 1.0, 1.0]}, "run_times": ["search over shapes, conformers and spins, with the learned potential OrbMol-v2, 4 runs (10 to 14 atoms): 14 to 35 s each on 4 vCPUs (AMD EPYC, Intel Xeon).", "ωB97X-D3(BJ) relaxations and vibrations, and single points in four functionals, in PySCF, 3 runs (10 to 14 atoms): 205 to 279 s each on 8 vCPUs (AMD EPYC, Intel Xeon).", "ωB97X-D3(BJ) relaxations and vibrations, and single points in four functionals, in PySCF (13 atoms): 464 s on 4 vCPUs (AMD EPYC).", "search for a reaction's path, with the learned potential OrbMol-v2, 2 runs (24 atoms): 657 to 977 s each on 16 vCPUs (AMD EPYC).", "ωB97X-D3(BJ) saddle search and vibrations, and single points in four functionals, in PySCF (24 atoms): 2,344 s on 16 vCPUs (AMD EPYC).", "CCSD(T) in a triple-zeta basis, and MP2 in that and a quadruple-zeta one, in PySCF, 2 runs (13 to 14 atoms): 504 to 1,891 s each on 16 vCPUs (AMD EPYC).", "CCSD(T) in a triple-zeta basis, and MP2 in that and a quadruple-zeta one, in PySCF, 2 runs (10 to 11 atoms): 298 to 573 s each on 8 vCPUs (AMD EPYC)."]}